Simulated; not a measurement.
{"material": "C2/m In₂Ge₂O₇(110) on F-43m AlSb(110)", "family": "junctions of semiconductors and insulators", "design": {"substrate": "AlSb", "film": "In2Ge2O7", "fit": 1}, "method": "One abrupt interface between two stoichiometric slabs in vacuum, at 0 K, with the film strained to the substrate. Indices are on the axes of each space group's standard setting. Each crystal was relaxed beforehand in r²SCAN+rVV10 in VASP. The learned potential PET-MAD ranked its faces and endings, and with D3 chose the arrangement, and but for magnetic metals and some other magnets set the film's thinning and inner displacements and each slab's far face, which DFT holds as they are. r²SCAN+rVV10 in our DFT code (PAW, 480 eV, dipole correction) relaxed up to 6 Å on each side of the interface, and the same atoms of each slab alone, for up to three pairs of endings. The values are those of the pair with the highest work of separation less the cost of its two cuts, which is the potential's less what the bare slabs gain in DFT. Band edges are those of the unstrained bulk crystals in HSE06, plus any spin–orbit shift from r²SCAN in VASP, lined up by the atoms' potentials in each slab's middle, and followed to the interface along any field there.", "check_against_measurements": {"summary": "The valence offsets were compared with published measurements on 103 pairs, whatever face was measured, and the conduction offsets on 40, many of them derived from measured gaps. They were 0.91 and 0.93 eV off (root mean square). Half of the valence offsets were within 0.38 eV, but 19 missed by over 1 eV, and the worst by 3.9 eV. Sorted afterwards, those with a face that is said to be made neutral by a partly filled plane, or with a warning of a field, did no better than predicting no change, and those with a gap of over 6 eV were about 1.2 eV off. The work and the dipole are unchecked. About a fifth of the library was added after this comparison: most of its magnets, ordered alloys and semimetals, every crystal of over 24 atoms, and those with Pr, Nd or a noble gas.", "properties": {"valence offset": {"bar": "missed, with a mean error in a change of 0.92 eV, against a bar of 0.35 and 1.76 for predicting no change", "least_change_taken_as_resolved": "0.95 eV"}, "conduction offset": {"bar": "missed, with a mean error in a change of 0.70 eV, against a bar of 0.35 and 1.42 for predicting no change", "least_change_taken_as_resolved": "0.95 eV"}}}, "known_limit": "Our DFT code often warns that a k-mesh, which is shifted off Γ, lacks the crystal's symmetry. For 107 bulk crystals with that warning, the HSE06 gaps were within 0.1 eV of VASP's. Its effect on the slabs is untested.", "warnings": ["Nothing tests how far the two crystals would react in time, or whether this interface could be grown. Other faces, endings or oxygen contents can give very different values."], "caution": "Some of these results are doubtful; see the notes after them.", "substrate": {"formula": "AlSb", "space_group": "F-43m", "lattice_lengths_A": [6.165, 6.165, 6.165], "face": "(110)", "cells_in_the_ending": 1, "outer_planes_before_relaxing": "AlSb, AlSb at 2.2 Å", "on_the_relaxed_bare_face": "each element's outermost atom lies at a depth of 0.0 Å for Sb and 0.8 Å for Al", "hse06_gap_eV": 1.55, "r2scan_rvv10_gap_without_spin_orbit_coupling_eV": 1.45, "spin_orbit_coupling_included": true, "bare_ionisation_energy_eV": 5.07, "bare_electron_affinity_eV": 3.51}, "film": {"formula": "In2Ge2O7", "space_group": "C2/m", "lattice_lengths_A": [6.693, 8.808, 4.938], "face": "(110)", "cells_in_the_ending": 1, "outer_planes_before_relaxing": "O₂, In at 0.5 Å, Ge at 0.9 Å, O at 1.8 Å", "on_the_relaxed_bare_face": "each element's outermost atom lies at a depth of 0.0 Å for O, 0.8 Å for In and 1.0 Å for Ge", "note": "The lattice lengths are the unstrained crystal's, and the bare levels the strained film's.", "hse06_gap_eV": 3.88, "r2scan_rvv10_gap_without_spin_orbit_coupling_eV": 2.72, "spin_orbit_coupling_included": true, "bare_ionisation_energy_eV": 9.12, "bare_electron_affinity_eV": 5.25}, "fit": "4 cells of In₂Ge₂O₇(110) on 4 of AlSb(110), with [1-10] along [1-1-1], in 107.5 Å² and 264 atoms; the film is strained by +3.9% and −4.5% in the plane and +0.8% along its normal", "values": {"valence_offset_eV": -3.29, "conduction_offset_eV": -0.97, "work_of_separation_J_per_m2": 1.05, "shortest_distance_across_A": 1.76, "interface_dipole_eV": 0.77, "alignment": "staggered (type II), with the lower conduction edge in In₂Ge₂O₇ and the higher valence edge in AlSb"}, "standard_errors": {}, "definitions": {"valence_offset_eV": "The film's valence edge less the substrate's.", "conduction_offset_eV": "The film's conduction edge less the substrate's.", "work_of_separation_J_per_m2": "The energy to part the interface into two relaxed slabs, with the film still strained.", "shortest_distance_across_A": "The shortest distance between an atom of the substrate and one of the film.", "interface_dipole_eV": "How far joining raises the film's levels against the substrate's, from where a common vacuum level puts them."}, "search": ["the learned potential PET-MAD, with D3's dispersion, relaxed 32 placings, and has a work of separation of 1.16 J/m² for this one", "AlSb ends, before relaxing and in one cell of its face, in AlSb, AlSb at 2.2 Å", "In₂Ge₂O₇ ends, before relaxing and in one cell of its face, in O₂, In at 0.5 Å, Ge at 0.9 Å, O at 1.8 Å"], "other_endings": [], "bonding": "shortest distance across 1.76 Å (O–Al, the film's atom first); contacts within 1.17 times their covalent radii and 0.7 Å of both atoms' shortest: O–Al 5.6 per nm² at 1.76–1.99 Å, O–Sb 0.9 per nm² at 2.27 Å, In–Sb 2.8 per nm² at 2.77–2.83 Å", "structure": {"cell_A": [[8.719, 6.165, 0.0], [-8.719, 6.165, 0.0], [0.0, 0.0, 57.6]], "symbols": "Al Sb Al Sb Al Sb Al Sb Al Sb Al Sb Al Sb Al Sb Al Sb Al Sb Al Sb Al Sb Al Sb Al Sb Al Sb Al Sb Al Sb Al Sb Al Sb Al Sb Al Sb Al Sb Al Sb Al Sb Al Sb Al Sb Al Sb Al Sb Al Sb Al Sb Al Sb Al Sb Al Sb Al Sb Al Sb Al Sb Al Sb Al Sb Al Sb Al Sb Al Sb Al Sb Al Sb Al Sb O O In Ge O O O Ge In O O O O In Ge O O O Ge In O O O O In Ge O O O Ge In O O O O In Ge O O O Ge In O O O O In Ge O O O Ge In O O O O In Ge O O O Ge In O O O O In Ge O O O Ge In O O O O In Ge O O O Ge In O O O O In Ge O O O Ge In O O O O In Ge O O O Ge In O O O O In Ge O O O Ge In O O O O In Ge O O O Ge In O O O O In Ge O O O Ge In O O O O In Ge O O O Ge In O O O O In Ge O O O Ge In O O O O In Ge O O O Ge In O O", "substrate_atoms": 88, "positions_from_the_learned_potential_A": [[-4.37, 6.65, 7.62], [-2.18, 7.9, 6.81], [-2.18, 9.22, 9.14], [4.36, 4.61, 9.28], [-4.36, 6.19, 11.44], [-2.18, 7.74, 11.39], [-2.18, 9.25, 13.6], [4.36, 4.62, 13.6], [-4.36, 6.17, 15.78], [-2.18, 7.71, 15.78], [-2.18, 9.25, 17.96], [4.36, 4.62, 17.96], [-4.36, 6.17, 20.14], [-2.18, 7.71, 20.14], [-2.18, 9.25, 22.32], [4.36, 4.62, 22.32], [-4.32, 6.17, 24.48], [-2.15, 7.7, 24.49], [-2.18, 9.23, 26.66], [4.3, 4.51, 26.77], [-4.21, 6.08, 29.44], [-1.95, 7.35, 28.57], [-0.01, 0.49, 7.62], [2.18, 1.73, 6.81], [2.18, 3.06, 9.14], [0.0, 4.61, 9.28], [-0.0, 0.02, 11.44], [2.18, 1.57, 11.39], [2.18, 3.08, 13.6], [0.0, 4.62, 13.6], [-0.0, 0.0, 15.78], [-6.54, 7.71, 15.78], [2.18, 3.08, 17.96], [-0.0, 4.62, 17.96], [-0.0, 0.0, 20.14], [2.18, 1.54, 20.14], [2.18, 3.08, 22.32], [0.0, 4.62, 22.32], [8.64, 6.22, 24.47], [-6.54, 7.64, 24.43], [2.2, 2.88, 26.65], [0.08, 4.47, 26.63], [-0.21, 11.92, 29.04], [-6.59, 7.29, 28.71], [-0.01, 6.65, 7.62], [2.18, 7.9, 6.81], [2.18, 9.22, 9.14], [0.0, 10.77, 9.28], [-0.0, 6.19, 11.44], [2.18, 7.74, 11.39], [2.18, 9.25, 13.6], [-0.0, 10.79, 13.6], [-0.0, 6.17, 15.78], [2.18, 7.71, 15.78], [2.18, 9.25, 17.96], [-0.0, 10.79, 17.96], [-0.0, 6.17, 20.14], [2.18, 7.71, 20.14], [2.18, 9.25, 22.32], [-0.0, 10.79, 22.32], [0.01, 6.12, 24.51], [2.2, 7.65, 24.43], [2.24, 9.53, 26.27], [-0.05, 10.8, 26.63], [0.39, 6.21, 28.57], [2.26, 8.06, 28.38], [4.35, 6.65, 7.62], [-2.18, 1.73, 6.81], [-2.18, 3.06, 9.14], [-4.36, 4.61, 9.28], [4.36, 6.19, 11.44], [-2.18, 1.57, 11.39], [-2.18, 3.08, 13.6], [-4.36, 4.62, 13.6], [4.36, 6.17, 15.78], [6.54, 7.71, 15.78], [-2.18, 3.08, 17.96], [-4.36, 4.62, 17.96], [4.36, 6.17, 20.14], [-2.18, 1.54, 20.14], [-2.18, 3.08, 22.32], [-4.36, 4.62, 22.32], [4.37, 6.09, 24.55], [-2.25, 1.59, 24.54], [-2.29, 3.2, 26.68], [-4.37, 4.85, 26.76], [4.22, 6.36, 28.68], [6.6, 7.65, 28.69], [-5.82, 5.1, 50.79], [2.17, 7.24, 50.57], [-4.14, 4.27, 49.98], [3.71, 7.05, 49.78], [4.12, 8.59, 48.96], [3.68, 5.76, 48.59], [-4.27, 4.97, 48.02], [-3.58, 6.4, 47.28], [4.09, 9.27, 46.9], [2.14, 9.09, 46.26], [-2.57, 2.79, 46.45], [-4.3, 4.69, 45.4], [4.03, 7.55, 45.37], [2.06, 7.35, 44.82], [5.46, 7.15, 44.43], [-2.67, 2.42, 43.6], [-5.88, 4.45, 43.22], [1.79, 8.05, 42.82], [2.39, 9.48, 41.99], [-2.93, 3.13, 41.61], [3.81, 9.09, 41.06], [3.43, 5.8, 41.04], [1.73, 7.8, 40.1], [5.7, 7.58, 40.07], [3.72, 7.38, 39.52], [-3.77, 5.64, 39.14], [1.18, 10.16, 38.31], [-4.21, 4.48, 37.93], [3.46, 8.08, 37.53], [-4.66, 3.35, 36.7], [3.1, 6.24, 36.31], [-3.24, 2.96, 35.76], [-5.8, 4.29, 35.75], [3.35, 7.64, 34.54], [-3.54, 6.04, 35.08], [5.43, 7.47, 34.32], [2.22, 8.62, 33.64], [2.71, 10.08, 32.79], [-3.34, 5.0, 32.84], [5.38, 8.45, 32.27], [-3.0, 3.88, 31.55], [2.54, 9.66, 30.67], [3.76, 6.0, 30.46], [-4.22, 4.47, 30.33], [-1.46, 8.19, 50.79], [-2.19, 4.16, 50.57], [0.22, 7.35, 49.98], [-0.65, 3.97, 49.78], [-0.24, 5.51, 48.96], [-0.68, 2.68, 48.59], [0.09, 8.05, 48.02], [0.78, 9.48, 47.28], [-0.26, 6.18, 46.9], [-2.22, 6.01, 46.26], [1.79, 5.87, 46.45], [0.06, 7.77, 45.4], [-0.33, 4.46, 45.37], [-2.3, 4.26, 44.82], [1.1, 4.07, 44.43], [1.69, 5.51, 43.6], [-1.52, 7.53, 43.22], [-2.57, 4.97, 42.82], [-1.97, 6.4, 41.99], [1.43, 6.21, 41.61], [-0.55, 6.01, 41.06], [-0.93, 2.72, 41.04], [-2.63, 4.72, 40.1], [1.34, 4.49, 40.07], [-0.64, 4.29, 39.52], [0.59, 8.72, 39.14], [-3.18, 7.08, 38.31], [0.15, 7.56, 37.93], [-0.9, 5.0, 37.53], [-0.3, 6.43, 36.7], [-1.26, 3.16, 36.31], [1.12, 6.04, 35.76], [-1.44, 7.37, 35.75], [-1.01, 4.66, 34.59], [0.91, 8.97, 34.71], [1.09, 4.34, 34.36], [-2.21, 5.78, 33.98], [-1.55, 7.15, 33.08], [1.91, 7.71, 32.03], [1.72, 4.88, 32.4], [2.17, 6.12, 31.27], [-1.97, 8.04, 31.21], [-1.43, 4.18, 30.91], [0.98, 5.51, 30.09], [5.08, 6.64, 50.79], [-4.37, 8.78, 50.57], [6.76, 5.81, 49.98], [-2.83, 8.59, 49.78], [-2.42, 10.14, 48.96], [-2.86, 7.3, 48.59], [6.63, 6.51, 48.02], [-1.4, 1.78, 47.28], [6.27, 4.64, 46.9], [4.32, 4.47, 46.26], [-0.39, 10.5, 46.45], [6.6, 6.23, 45.4], [-2.51, 9.09, 45.37], [-4.48, 8.89, 44.82], [-1.08, 8.69, 44.43], [-0.49, 10.13, 43.6], [5.02, 5.99, 43.22], [3.97, 3.42, 42.82], [4.57, 4.86, 41.99], [-0.75, 10.83, 41.61], [5.99, 4.47, 41.06], [-3.11, 7.34, 41.04], [3.91, 3.18, 40.1], [-0.84, 9.12, 40.07], [-2.81, 8.92, 39.52], [7.13, 7.18, 39.14], [3.36, 5.54, 38.31], [6.69, 6.02, 37.93], [-3.08, 9.62, 37.53], [6.23, 4.89, 36.7], [-3.44, 7.78, 36.31], [-1.06, 10.66, 35.76], [5.09, 5.83, 35.75], [-3.15, 9.32, 34.65], [-1.31, 1.44, 34.84], [-1.11, 8.95, 34.37], [4.51, 4.25, 33.78], [5.25, 5.7, 33.04], [8.05, 6.41, 32.45], [-0.87, 9.57, 32.35], [-0.43, 11.06, 31.6], [5.78, 6.64, 31.19], [-4.07, 7.27, 30.83], [7.15, 5.13, 30.27], [0.72, 3.56, 50.79], [-0.01, 11.87, 50.57], [2.4, 2.73, 49.98], [-7.19, 5.51, 49.78], [-6.78, 7.05, 48.96], [1.5, 10.38, 48.59], [2.27, 3.42, 48.02], [2.96, 4.86, 47.28], [1.91, 1.56, 46.9], [-0.04, 1.39, 46.26], [-4.75, 7.42, 46.45], [2.24, 3.15, 45.4], [-6.87, 6.01, 45.37], [-0.12, 11.97, 44.82], [-5.44, 5.61, 44.43], [-4.85, 7.05, 43.6], [0.66, 2.91, 43.22], [-0.39, 0.34, 42.82], [0.21, 1.78, 41.99], [-5.11, 7.75, 41.61], [1.63, 1.39, 41.06], [1.25, 10.42, 41.04], [8.27, 6.26, 40.1], [-5.2, 6.04, 40.07], [-7.17, 5.84, 39.52], [2.77, 4.1, 39.14], [-1.0, 2.45, 38.31], [2.33, 2.94, 37.93], [-7.44, 6.54, 37.53], [1.88, 1.81, 36.7], [0.92, 10.86, 36.31], [-5.42, 7.58, 35.76], [0.74, 2.75, 35.75], [-7.6, 6.11, 34.66], [3.11, 4.51, 34.79], [-5.46, 5.79, 34.24], [0.1, 1.11, 33.85], [0.56, 2.63, 33.07], [4.24, 3.32, 32.27], [-6.11, 6.94, 32.68], [-5.37, 8.09, 31.68], [0.47, 3.57, 31.18], [0.91, 11.07, 30.45], [2.13, 2.46, 30.44]], "relaxed_positions_A": [[-4.37, 6.65, 7.62], [-2.18, 7.9, 6.81], [-2.18, 9.22, 9.14], [4.36, 4.61, 9.28], [-4.36, 6.19, 11.44], [-2.18, 7.74, 11.39], [-2.18, 9.25, 13.6], [4.36, 4.62, 13.6], [-4.36, 6.17, 15.78], [-2.18, 7.71, 15.78], [-2.18, 9.25, 17.96], [4.36, 4.62, 17.96], [-4.36, 6.17, 20.14], [-2.18, 7.71, 20.14], [-2.18, 9.25, 22.32], [4.36, 4.62, 22.32], [-4.34, 6.18, 24.49], [-2.17, 7.71, 24.48], [-2.19, 9.22, 26.67], [4.28, 4.51, 26.75], [-4.25, 6.02, 29.44], [-2.03, 7.42, 28.66], [-0.01, 0.49, 7.62], [2.18, 1.73, 6.81], [2.18, 3.06, 9.14], [0.0, 4.61, 9.28], [-0.0, 0.02, 11.44], [2.18, 1.57, 11.39], [2.18, 3.08, 13.6], [0.0, 4.62, 13.6], [0.0, 0.0, 15.78], [-6.54, 7.71, 15.78], [2.18, 3.08, 17.96], [0.0, 4.62, 17.96], [0.0, 0.0, 20.14], [2.18, 1.54, 20.14], [2.18, 3.08, 22.32], [0.0, 4.62, 22.32], [8.64, 6.2, 24.49], [-6.55, 7.65, 24.43], [2.17, 2.9, 26.67], [0.07, 4.53, 26.66], [-0.18, 11.94, 29.08], [-6.61, 7.25, 28.64], [-0.01, 6.65, 7.62], [2.18, 7.9, 6.81], [2.18, 9.22, 9.14], [0.0, 10.77, 9.28], [-0.0, 6.19, 11.44], [2.18, 7.74, 11.39], [2.18, 9.25, 13.6], [0.0, 10.79, 13.6], [0.0, 6.17, 15.78], [2.18, 7.71, 15.78], [2.18, 9.25, 17.96], [0.0, 10.79, 17.96], [0.0, 6.17, 20.14], [2.18, 7.71, 20.14], [2.18, 9.25, 22.32], [0.0, 10.79, 22.32], [0.0, 6.14, 24.51], [2.19, 7.66, 24.43], [2.22, 9.55, 26.29], [-0.07, 10.81, 26.65], [0.32, 6.26, 28.66], [2.22, 8.09, 28.41], [4.35, 6.65, 7.62], [-2.18, 1.73, 6.81], [-2.18, 3.06, 9.14], [-4.36, 4.61, 9.28], [4.36, 6.19, 11.44], [-2.18, 1.57, 11.39], [-2.18, 3.08, 13.6], [-4.36, 4.62, 13.6], [4.36, 6.17, 15.78], [6.54, 7.71, 15.78], [-2.18, 3.08, 17.96], [-4.36, 4.62, 17.96], [4.36, 6.17, 20.14], [-2.18, 1.54, 20.14], [-2.18, 3.08, 22.32], [-4.36, 4.62, 22.32], [4.37, 6.11, 24.55], [-2.23, 1.59, 24.53], [-2.28, 3.22, 26.67], [-4.36, 4.84, 26.77], [4.16, 6.35, 28.68], [6.54, 7.61, 28.64], [-5.78, 5.09, 50.81], [2.2, 7.23, 50.59], [-4.1, 4.26, 50.01], [3.74, 7.04, 49.8], [4.16, 8.58, 48.98], [3.72, 5.75, 48.61], [-4.23, 4.95, 48.04], [-3.55, 6.39, 47.3], [4.13, 9.25, 46.92], [2.18, 9.08, 46.28], [-2.53, 2.78, 46.48], [-4.26, 4.68, 45.42], [4.07, 7.54, 45.39], [2.09, 7.34, 44.84], [5.49, 7.14, 44.46], [-2.63, 2.41, 43.63], [-5.84, 4.44, 43.25], [1.82, 8.04, 42.84], [2.42, 9.47, 42.01], [-2.9, 3.12, 41.63], [3.85, 9.08, 41.08], [3.46, 5.79, 41.06], [1.77, 7.79, 40.13], [5.74, 7.57, 40.1], [3.76, 7.37, 39.55], [-3.74, 5.63, 39.16], [1.22, 10.15, 38.34], [-4.17, 4.47, 37.95], [3.49, 8.07, 37.55], [-4.63, 3.34, 36.72], [3.13, 6.23, 36.34], [-3.2, 2.95, 35.79], [-5.77, 4.28, 35.77], [3.39, 7.65, 34.6], [-3.52, 6.03, 35.09], [5.48, 7.45, 34.31], [2.25, 8.61, 33.69], [2.69, 10.09, 32.84], [-3.34, 4.93, 32.88], [5.38, 8.42, 32.26], [-3.0, 3.86, 31.54], [2.52, 9.62, 30.73], [3.79, 5.99, 30.45], [-4.25, 4.39, 30.32], [-1.42, 8.17, 50.81], [-2.16, 4.15, 50.59], [0.26, 7.34, 50.01], [-0.62, 3.96, 49.8], [-0.2, 5.5, 48.98], [-0.64, 2.67, 48.61], [0.13, 8.04, 48.04], [0.81, 9.47, 47.3], [-0.23, 6.17, 46.92], [-2.18, 6.0, 46.28], [1.83, 5.86, 46.48], [0.1, 7.76, 45.42], [-0.29, 4.45, 45.39], [-2.27, 4.25, 44.84], [1.13, 4.06, 44.46], [1.73, 5.49, 43.63], [-1.48, 7.52, 43.25], [-2.53, 4.95, 42.84], [-1.94, 6.39, 42.01], [1.46, 6.2, 41.63], [-0.51, 6.0, 41.08], [-0.9, 2.71, 41.06], [-2.59, 4.71, 40.13], [1.38, 4.48, 40.1], [-0.6, 4.28, 39.55], [0.62, 8.71, 39.16], [-3.14, 7.07, 38.34], [0.19, 7.55, 37.95], [-0.87, 4.99, 37.55], [-0.27, 6.42, 36.72], [-1.23, 3.15, 36.34], [1.16, 6.03, 35.79], [-1.41, 7.36, 35.77], [-0.99, 4.68, 34.66], [0.94, 8.94, 34.77], [1.12, 4.32, 34.34], [-2.2, 5.75, 33.98], [-1.58, 7.15, 33.08], [1.97, 7.7, 32.07], [1.83, 4.81, 32.39], [2.2, 6.09, 31.3], [-2.22, 8.17, 31.33], [-1.45, 4.21, 30.88], [0.96, 5.56, 30.14], [5.12, 6.63, 50.81], [-4.34, 8.77, 50.59], [6.8, 5.8, 50.01], [-2.8, 8.58, 49.8], [-2.38, 10.12, 48.98], [-2.82, 7.29, 48.61], [6.67, 6.5, 48.04], [-1.37, 1.76, 47.3], [6.31, 4.63, 46.92], [4.36, 4.46, 46.28], [-0.35, 10.49, 46.48], [6.64, 6.22, 45.42], [-2.47, 9.08, 45.39], [-4.45, 8.88, 44.84], [-1.05, 8.68, 44.46], [-0.45, 10.12, 43.63], [5.06, 5.98, 43.25], [4.0, 3.41, 42.84], [4.6, 4.85, 42.01], [-0.72, 10.82, 41.63], [6.03, 4.46, 41.08], [-3.08, 7.33, 41.06], [3.95, 3.17, 40.13], [-0.8, 9.11, 40.1], [-2.78, 8.91, 39.55], [7.16, 7.17, 39.16], [3.4, 5.52, 38.34], [6.72, 6.01, 37.95], [-3.05, 9.61, 37.55], [6.27, 4.88, 36.72], [-3.41, 7.77, 36.34], [-1.02, 10.65, 35.79], [5.13, 5.82, 35.77], [-3.11, 9.33, 34.72], [-1.28, 1.41, 34.89], [-1.07, 8.93, 34.38], [4.55, 4.2, 33.77], [5.26, 5.67, 33.04], [8.07, 6.4, 32.49], [-0.84, 9.58, 32.38], [-0.37, 11.06, 31.64], [5.8, 6.62, 31.19], [-4.13, 7.08, 30.91], [7.21, 5.15, 30.3], [0.76, 3.55, 50.81], [0.02, 11.85, 50.59], [2.44, 2.72, 50.01], [-7.15, 5.5, 49.8], [-6.74, 7.04, 48.98], [1.54, 10.37, 48.61], [2.31, 3.41, 48.04], [2.99, 4.85, 47.3], [1.95, 1.55, 46.92], [-0.0, 1.38, 46.28], [-4.71, 7.4, 46.48], [2.28, 3.14, 45.42], [-6.83, 5.99, 45.39], [-0.09, 11.96, 44.84], [-5.41, 5.6, 44.46], [-4.81, 7.04, 43.63], [0.7, 2.9, 43.25], [-0.35, 0.33, 42.84], [0.24, 1.77, 42.01], [-5.08, 7.74, 41.63], [1.67, 1.38, 41.08], [1.28, 10.41, 41.06], [8.31, 6.25, 40.13], [-5.16, 6.02, 40.1], [-7.14, 5.82, 39.55], [2.8, 4.09, 39.16], [-0.96, 2.44, 38.34], [2.37, 2.93, 37.95], [-7.41, 6.53, 37.55], [1.91, 1.8, 36.72], [0.95, 10.85, 36.34], [-5.38, 7.57, 35.79], [0.77, 2.74, 35.77], [-7.57, 6.11, 34.72], [3.15, 4.46, 34.78], [-5.43, 5.76, 34.22], [0.14, 1.11, 33.88], [0.47, 2.66, 33.09], [4.49, 3.15, 32.26], [-6.16, 7.06, 32.81], [-5.39, 8.07, 31.67], [0.47, 3.51, 31.13], [0.96, 11.09, 30.47], [2.2, 2.49, 30.42]], "largest_force_eV_per_A": 0.045}, "notes_on_the_results": {"warnings": ["The slab of In₂Ge₂O₇ carries a field, by which its levels are put 0.23 eV lower at the interface than in its middle. The values are less sure for that.", "The joined cell has rearranged, moving an atom of O in In₂Ge₂O₇ by 2.0 Å, and another search could end elsewhere."]}, "run_times": ["structure search with the learned potential PET-MAD and D3 (264 atoms): 1,100 s on 16 vCPUs (AMD EPYC).", "r²SCAN+rVV10 potentials and edges of a bulk crystal in our DFT code, 2 runs (2 to 11 atoms): 6 to 8 s each on 16 vCPUs (AMD EPYC).", "HSE06 band edges of a bulk crystal in our DFT code, 2 runs (2 to 11 atoms): 14 to 15 s each on 16 vCPUs (AMD EPYC, Intel Xeon).", "r²SCAN+rVV10 relaxation of a slab in our DFT code, 3 runs (88 to 264 atoms): 38 to 1,583 s each on 16 vCPUs (AMD EPYC, Intel Xeon).", "r²SCAN+rVV10 single point of a slab in our DFT code, 3 runs (88 to 264 atoms): 41 to 345 s each on 16 vCPUs (Intel Xeon)."]}